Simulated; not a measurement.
{"material": "Fm-3m Cu(110) on C2/c Nb₂O₅(100)", "family": "metals on semiconductors and insulators", "design": {"substrate": "Nb2O5", "film": "Cu", "fit": 1}, "method": "One abrupt interface between two stoichiometric slabs in vacuum, at 0 K, with the film strained to the substrate. Indices are on the axes of each space group's standard setting. Each crystal was relaxed beforehand in r²SCAN+rVV10 in VASP. The learned potential PET-MAD ranked its faces and endings, and with D3 chose the arrangement, and but for magnetic metals and some other magnets set the film's thinning and inner displacements and each slab's far face, which DFT holds as they are. r²SCAN+rVV10 in our DFT code (PAW, 480 eV, dipole correction) relaxed up to 6 Å on each side of the interface, and the same atoms of each slab alone, for up to three pairs of endings. The values are those of the pair with the highest work of separation less the cost of its two cuts, which is the potential's less what the bare slabs gain in DFT. Band edges are those of the unstrained bulk crystals in HSE06, plus any spin–orbit shift from r²SCAN in VASP, lined up by the atoms' potentials in each slab's middle, and followed to the interface along any field there.", "check_against_measurements": {"summary": "The barriers were compared with published measurements on 249 pairs, whatever face was measured and with a pair's two barriers related by its measured gap, and were 0.45 eV off for electrons and 0.53 for holes (root mean square), with the largest misses on wide gaps. Their differences between two substrates under one metal beat predicting none, though for electrons only narrowly without the gaps of over 5 eV, but those between two metals on one substrate didn't: they were 0.44 eV off against 0.38, though 70% of those measured at 0.2 eV or more had the right sign. The works were compared with those of 62 pairs, mostly from liquid drops on ceramics or glass and then raised by 28% (the median by which the solid metals' calculated surface energies exceed their liquids' measured surface tensions), and were 0.76 J/m² too high on average, most of all on nitrides, SiC and diamond, and their differences were worse than predicting none (1.04 against 0.54 J/m²). The dipole is unchecked. Where two metals' barriers were calculated to differ by 0.65 eV or more, the measured difference was typically a third of that, so a ranking of metals is the calculation's, and may not hold in real contacts. The 25 electron barriers that were calculated at 0.6 eV or less, with 1.5 eV or more for holes, were 0.5 eV too low on average. About a fifth of the library was added after this comparison: most of its magnets, ordered alloys and semimetals, every crystal of over 24 atoms, and those with Pr, Nd or a noble gas. Eleven electron barriers with those metals, seven of them Cr's, were then 0.77 eV off, or 0.43 without Cr on BN, which was 2.2 eV too low. Three more were stopped unfinished.", "properties": {"electron barrier": {"bar": "missed, with an error in a change of substrate of 0.63 eV, against a bar of 0.40 and 1.31 for predicting no change", "least_change_taken_as_resolved": "0.65 eV"}, "hole barrier": {"bar": "missed, with an error in a change of substrate of 0.80 eV, against a bar of 0.40 and 1.71 for predicting no change", "least_change_taken_as_resolved": "0.8 eV"}}, "failed": {"a barrier's change between two metals on one substrate": "an error of 0.44 eV, against a bar of 0.40 and 0.38 for predicting no change", "work of separation": "an error in a change of 1.04 J/m², against a bar of 0.45 and 0.54 for predicting no change"}}, "known_limit": "Against measurements of liquid metals on crystals with a gap, this method's works of separation did worse than predicting no change. They are those of ideal, clean faces, and can be many times the measured ones, above all on diamond, SiC and nitrides. Our DFT code often warns that a k-mesh, which is shifted off Γ, lacks the crystal's symmetry. For 107 bulk crystals with that warning, the HSE06 gaps were within 0.1 eV of VASP's. Its effect on the slabs is untested.", "warnings": ["Nothing tests how far the two crystals would react in time, or whether this interface could be grown. Other faces, endings or oxygen contents can give very different values."], "caution": "Some of these results are doubtful; see the notes after them.", "substrate": {"formula": "Nb2O5", "space_group": "C2/c", "lattice_lengths_A": [12.77, 4.868, 5.545], "face": "(100)", "cells_in_the_ending": 1, "outer_planes_before_relaxing": "O₂, Nb₂ at 0.8 Å, O₂ at 1.2 Å, O₂ at 2.5 Å", "on_the_relaxed_bare_face": "each element's outermost atom lies at a depth of 0.0 Å for O and 0.8 Å for Nb", "hse06_gap_eV": 4.11, "r2scan_rvv10_gap_without_spin_orbit_coupling_eV": 3.09, "spin_orbit_coupling_included": true, "bare_ionisation_energy_eV": 8.82, "bare_electron_affinity_eV": 4.72}, "film": {"formula": "Cu", "space_group": "Fm-3m", "lattice_lengths_A": [3.569, 3.569, 3.569], "face": "(110)", "cells_in_the_ending": 1, "outer_planes_before_relaxing": "Cu, Cu at 1.3 Å, Cu at 2.5 Å", "note": "The lattice lengths are the unstrained crystal's, and the bare levels the strained film's.", "bare_work_function_eV": 4.59}, "fit": "6 cells of Cu(110) on 2 of Nb₂O₅(100), with [1-10] along [010], in 54.0 Å² and 144 atoms; the film is strained by +3.6% and −3.6% in the plane and −0.5% along its normal", "values": {"electron_barrier_eV": 0.21, "hole_barrier_eV": 3.9, "work_of_separation_J_per_m2": 1.04, "shortest_distance_across_A": 1.93, "interface_dipole_eV": -0.33}, "standard_errors": {"electron_barrier_eV": 0.2, "hole_barrier_eV": 0.2, "interface_dipole_eV": 0.2}, "definitions": {"electron_barrier_eV": "The substrate's conduction edge less the Fermi level.", "hole_barrier_eV": "The Fermi level less the substrate's valence edge.", "work_of_separation_J_per_m2": "The energy to part the interface into two relaxed slabs, with the film still strained.", "shortest_distance_across_A": "The shortest distance between an atom of the substrate and one of the film.", "interface_dipole_eV": "How far joining raises the film's levels against the substrate's, from where a common vacuum level puts them.", "standard_errors": "Rough allowances for tied endings, a field in a slab, charge in r²SCAN's bands or a semimetal's gap on the k-mesh. They aren't statistical, and leave out the method's own error."}, "search": ["the learned potential PET-MAD, with D3's dispersion, relaxed 32 placings, and has a work of separation of 1.41 J/m² for this one", "Nb₂O₅ ends, before relaxing and in one cell of its face, in O₂, Nb₂ at 0.8 Å, O₂ at 1.2 Å, O₂ at 2.5 Å"], "other_endings": [], "bonding": "shortest distance across 1.93 Å (Cu–O, the film's atom first); contacts within 1.17 times their covalent radii and 0.7 Å of both atoms' shortest: Cu–O 9.3 per nm² at 1.93–2.17 Å, Cu–Nb 3.7 per nm² at 3.05–3.10 Å", "structure": {"cell_A": [[4.868, 0.0, 0.0], [0.0, 11.089, 0.0], [0.0, 0.0, 44.8]], "symbols": "O O Nb Nb O O O O O O Nb Nb O O O O Nb Nb O O O O O O Nb Nb O O O O Nb Nb O O O O O O Nb Nb O O O O Nb Nb O O O O O O Nb Nb O O O O Nb Nb O O O O O O Nb Nb O O O O Nb Nb O O O O O O Nb Nb O O Cu Cu Cu Cu Cu Cu Cu Cu Cu Cu Cu Cu Cu Cu Cu Cu Cu Cu Cu Cu Cu Cu Cu Cu Cu Cu Cu Cu Cu Cu Cu Cu Cu Cu Cu Cu Cu Cu Cu Cu Cu Cu Cu Cu Cu Cu Cu Cu Cu Cu Cu Cu Cu Cu Cu Cu Cu Cu Cu Cu", "substrate_atoms": 84, "positions_from_the_learned_potential_A": [[0.14, 5.12, 7.23], [4.73, 2.35, 7.23], [1.08, 3.54, 8.03], [3.78, 0.77, 8.03], [2.33, 2.12, 8.01], [2.54, 4.9, 8.01], [4.35, 0.87, 9.82], [0.51, 3.64, 9.82], [2.71, 2.78, 11.16], [2.15, 5.55, 11.16], [3.68, 1.32, 11.56], [1.18, 4.09, 11.56], [4.52, 4.97, 12.36], [0.35, 2.2, 12.36], [2.79, 1.14, 13.46], [2.08, 3.91, 13.46], [3.61, 4.81, 14.27], [1.26, 2.03, 14.27], [4.59, 3.34, 14.65], [0.28, 0.57, 14.65], [1.95, 2.5, 15.99], [2.92, 5.27, 15.99], [0.28, 4.43, 17.33], [4.59, 1.66, 17.33], [1.26, 2.97, 17.72], [3.61, 0.19, 17.72], [2.08, 1.09, 18.53], [2.79, 3.86, 18.53], [0.36, 2.79, 19.65], [4.51, 0.03, 19.66], [1.2, 0.9, 20.39], [3.66, 3.66, 20.37], [2.16, 4.99, 20.86], [2.73, 2.21, 20.85], [4.43, 4.15, 22.12], [0.57, 1.33, 22.23], [2.63, 0.33, 24.34], [2.34, 3.05, 23.8], [3.77, 4.31, 23.82], [1.14, 1.54, 23.96], [4.78, 2.77, 24.74], [0.28, 5.42, 24.71], [0.14, 10.67, 7.23], [4.73, 7.89, 7.23], [1.08, 9.08, 8.03], [3.78, 6.31, 8.03], [2.33, 7.67, 8.01], [2.54, 10.44, 8.01], [4.35, 6.41, 9.82], [0.51, 9.19, 9.82], [2.71, 8.32, 11.16], [2.15, 0.01, 11.16], [3.68, 6.86, 11.56], [1.18, 9.64, 11.56], [4.52, 10.52, 12.36], [0.35, 7.74, 12.36], [2.79, 6.69, 13.46], [2.08, 9.46, 13.46], [3.61, 10.35, 14.27], [1.26, 7.58, 14.27], [4.59, 8.89, 14.65], [0.28, 6.12, 14.65], [1.95, 8.04, 15.99], [2.92, 10.82, 15.99], [0.28, 9.97, 17.33], [4.59, 7.2, 17.33], [1.26, 8.51, 17.72], [3.61, 5.74, 17.72], [2.08, 6.63, 18.53], [2.79, 9.4, 18.53], [0.35, 8.35, 19.66], [4.52, 5.57, 19.64], [1.21, 6.44, 20.38], [3.66, 9.22, 20.4], [2.13, 10.52, 20.84], [2.72, 7.76, 20.85], [4.25, 9.73, 22.24], [0.51, 6.93, 22.18], [2.69, 5.88, 23.79], [2.19, 8.63, 23.98], [3.73, 9.79, 23.99], [1.13, 7.0, 23.9], [4.61, 8.19, 24.74], [0.21, 10.99, 24.73], [3.84, 9.66, 37.57], [2.62, 0.42, 36.46], [3.84, 9.66, 35.16], [2.62, 0.42, 33.94], [3.84, 9.66, 32.71], [2.62, 0.42, 31.44], [3.83, 9.66, 30.25], [2.61, 0.44, 28.93], [3.81, 9.67, 27.78], [2.62, 0.41, 26.46], [3.84, 5.96, 37.57], [2.62, 7.81, 36.46], [3.84, 5.96, 35.16], [2.62, 7.81, 33.94], [3.84, 5.96, 32.71], [2.62, 7.81, 31.46], [3.84, 5.95, 30.24], [2.62, 7.8, 29.0], [3.83, 5.95, 27.74], [2.6, 7.83, 26.58], [3.84, 2.26, 37.57], [2.62, 4.11, 36.46], [3.84, 2.27, 35.16], [2.62, 4.11, 33.94], [3.84, 2.27, 32.71], [2.62, 4.11, 31.49], [3.84, 2.27, 30.24], [2.62, 4.11, 29.05], [3.84, 2.26, 27.74], [2.62, 4.11, 26.67], [1.41, 9.66, 37.57], [0.19, 0.42, 36.46], [1.41, 9.66, 35.16], [0.19, 0.42, 33.94], [1.4, 9.66, 32.71], [0.19, 0.42, 31.47], [1.4, 9.66, 30.25], [0.18, 0.43, 29.01], [1.41, 9.65, 27.79], [0.19, 0.35, 26.62], [1.41, 5.96, 37.57], [0.19, 7.81, 36.46], [1.41, 5.96, 35.16], [0.19, 7.81, 33.94], [1.4, 5.96, 32.71], [0.19, 7.81, 31.47], [1.4, 5.95, 30.23], [0.18, 7.8, 29.01], [1.39, 5.98, 27.72], [0.16, 7.85, 26.61], [1.41, 2.26, 37.57], [0.19, 4.11, 36.46], [1.41, 2.27, 35.16], [0.19, 4.11, 33.94], [1.4, 2.27, 32.71], [0.18, 4.11, 31.44], [1.4, 2.27, 30.23], [0.19, 4.11, 28.92], [1.4, 2.25, 27.71], [0.2, 4.12, 26.42]], "relaxed_positions_A": [[0.14, 5.12, 7.23], [4.73, 2.35, 7.23], [1.08, 3.54, 8.03], [3.78, 0.77, 8.03], [2.33, 2.12, 8.01], [2.54, 4.9, 8.01], [4.35, 0.87, 9.82], [0.51, 3.64, 9.82], [2.71, 2.78, 11.16], [2.15, 5.55, 11.16], [3.68, 1.32, 11.56], [1.18, 4.09, 11.56], [4.52, 4.97, 12.36], [0.35, 2.2, 12.36], [2.79, 1.14, 13.46], [2.08, 3.91, 13.46], [3.61, 4.81, 14.27], [1.26, 2.03, 14.27], [4.59, 3.34, 14.65], [0.28, 0.57, 14.65], [1.95, 2.5, 15.99], [2.92, 5.27, 15.99], [0.28, 4.43, 17.33], [4.59, 1.66, 17.33], [1.26, 2.97, 17.72], [3.61, 0.19, 17.72], [2.08, 1.09, 18.53], [2.79, 3.86, 18.53], [0.36, 2.8, 19.62], [4.51, 0.04, 19.64], [1.18, 0.94, 20.43], [3.68, 3.7, 20.4], [2.18, 5.02, 20.85], [2.72, 2.23, 20.84], [4.47, 4.12, 22.12], [0.58, 1.31, 22.24], [2.66, 0.34, 24.35], [2.37, 3.06, 23.8], [3.77, 4.35, 23.84], [1.17, 1.57, 24.0], [4.79, 2.77, 24.74], [0.34, 5.4, 24.69], [0.14, 10.67, 7.23], [4.73, 7.89, 7.23], [1.08, 9.08, 8.03], [3.78, 6.31, 8.03], [2.33, 7.67, 8.01], [2.54, 10.44, 8.01], [4.35, 6.41, 9.82], [0.51, 9.19, 9.82], [2.71, 8.32, 11.16], [2.15, 0.01, 11.16], [3.68, 6.86, 11.56], [1.18, 9.64, 11.56], [4.52, 10.52, 12.36], [0.35, 7.74, 12.36], [2.79, 6.69, 13.46], [2.08, 9.46, 13.46], [3.61, 10.35, 14.27], [1.26, 7.58, 14.27], [4.59, 8.89, 14.65], [0.28, 6.12, 14.65], [1.95, 8.04, 15.99], [2.92, 10.82, 15.99], [0.28, 9.97, 17.33], [4.59, 7.2, 17.33], [1.26, 8.51, 17.72], [3.61, 5.74, 17.72], [2.08, 6.63, 18.53], [2.79, 9.4, 18.53], [0.35, 8.36, 19.64], [4.53, 5.58, 19.62], [1.19, 6.47, 20.42], [3.68, 9.25, 20.42], [2.14, 10.54, 20.82], [2.72, 7.78, 20.83], [4.26, 9.73, 22.22], [0.52, 6.95, 22.18], [2.74, 5.92, 23.73], [2.22, 8.63, 24.03], [3.74, 9.82, 24.01], [1.16, 7.02, 23.94], [4.63, 8.19, 24.71], [0.24, 10.98, 24.71], [3.83, 9.65, 37.58], [2.61, 0.41, 36.47], [3.83, 9.66, 35.17], [2.61, 0.42, 33.95], [3.82, 9.66, 32.72], [2.6, 0.42, 31.44], [3.82, 9.66, 30.24], [2.6, 0.44, 28.93], [3.79, 9.67, 27.75], [2.61, 0.4, 26.47], [3.83, 5.96, 37.58], [2.61, 7.81, 36.47], [3.83, 5.96, 35.17], [2.61, 7.81, 33.95], [3.82, 5.96, 32.72], [2.6, 7.8, 31.46], [3.82, 5.95, 30.22], [2.6, 7.79, 28.99], [3.79, 5.95, 27.69], [2.57, 7.84, 26.57], [3.83, 2.26, 37.58], [2.61, 4.11, 36.47], [3.83, 2.26, 35.17], [2.61, 4.11, 33.95], [3.82, 2.26, 32.72], [2.61, 4.11, 31.48], [3.82, 2.27, 30.22], [2.6, 4.11, 29.01], [3.81, 2.26, 27.71], [2.57, 4.11, 26.63], [1.4, 9.65, 37.58], [0.18, 0.41, 36.47], [1.4, 9.66, 35.17], [0.18, 0.42, 33.95], [1.39, 9.66, 32.72], [0.17, 0.42, 31.46], [1.38, 9.66, 30.24], [0.16, 0.43, 28.98], [1.39, 9.66, 27.77], [0.18, 0.35, 26.59], [1.4, 5.96, 37.58], [0.18, 7.81, 36.47], [1.4, 5.96, 35.17], [0.18, 7.81, 33.95], [1.39, 5.96, 32.72], [0.17, 7.8, 31.46], [1.38, 5.95, 30.21], [0.16, 7.8, 28.97], [1.37, 5.98, 27.68], [0.14, 7.87, 26.58], [1.4, 2.26, 37.58], [0.18, 4.11, 36.47], [1.4, 2.26, 35.17], [0.18, 4.11, 33.95], [1.39, 2.26, 32.72], [0.17, 4.11, 31.44], [1.39, 2.27, 30.22], [0.18, 4.11, 28.9], [1.38, 2.24, 27.67], [0.13, 4.1, 26.42]], "largest_force_eV_per_A": 0.056}, "notes_on_the_results": {"warnings": ["Alone, the slab of Nb₂O₅ has states deep in its gap, as a face that isn't fully reconstructed does. Its bare levels, the dipole and the work may therefore be far from a real surface's, and so may the line-up where the crystals hardly bond.", "The Fermi level has reached r²SCAN's own conduction band, whose carriers hold it back, so the barriers are less sure. The edges are read just behind the relaxed atoms."]}, "run_times": ["structure search with the learned potential PET-MAD and D3 (144 atoms): 223 s on 16 vCPUs (Intel Xeon).", "r²SCAN+rVV10 potentials and edges of a bulk crystal in our DFT code (14 atoms): 8 s on 16 vCPUs (Intel Xeon).", "HSE06 band edges of a bulk crystal in our DFT code (14 atoms): 19 s on 16 vCPUs (Intel Xeon).", "r²SCAN+rVV10 relaxation of a slab in our DFT code, 3 runs (60 to 144 atoms): 76 to 1,115 s each on 16 vCPUs (AMD EPYC, Intel Xeon).", "r²SCAN+rVV10 single point of a slab in our DFT code (144 atoms): 273 s on 60 vCPUs (AMD EPYC).", "r²SCAN+rVV10 single point of a slab in our DFT code, 2 runs (60 to 84 atoms): 142 to 180 s each on 16 vCPUs (AMD EPYC)."]}